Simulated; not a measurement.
{"subject": "Diffusion of N along the Σ9 (221)[1-10] symmetric tilt boundary of Mo (bcc)", "series": ["Solutes and the host's own atoms diffusing along the Σ9 (221)[1-10] symmetric tilt boundary of Mo (bcc), in which the moving element changes", "Diffusion of N along grain boundaries of Mo (bcc), in which the boundary changes", "Diffusion of N along the Σ9 (221)[1-10] symmetric tilt boundary of metals, in which the host changes"], "method": "Plane-wave PAW r²SCAN, at a cutoff of 510 eV, with no spin–orbit coupling, zero-point energy, tunnelling or entropy. The periodic cell has 144 sites and one defect, 9.5 Å from its images. Its size is fixed, as are the atoms at its second boundary, 12.9 Å away. The perfect crystal's cell has 128 sites, and meshes that are about as dense. A learned potential proposed the defect's forms and the hops between them, some of several atoms at once, within about 4.5 Å of the boundary. An optimiser of ours then relaxed on r²SCAN's forces the forms that might be lowest, and the forms and saddles of the lowest routes, aiming at 0.03 eV/Å, on 4 k-points and with a Gaussian smearing of 0.25 eV. Those runs had no spin. Hops in which atoms pass from site to site in a ring round the cell were left out. Each relaxed hop was traced from end to end, in steps that move no atom by more than about 1 Å, so a short one may have no points but its ends and its top. No frequencies were calculated. Each energy is a single point on 26 k-points, with a search for lower electronic states, extrapolated from a smearing of 0.15 eV. There the program solves a few k-points and interpolates to the rest, and the search's trials take a coarser mesh. The other methods are such single points on r²SCAN's deciding structures, on 26 k-points, scaled to their own volume of Mo: PBEsol (480 eV, lengths × 0.9932) and RPBE (480 eV, lengths × 1.008). Lengths, charges and moments are r²SCAN's. A route is a chain of hops that carries N on without end, at least partly along the named direction, and its migration barrier is its highest point over that defect's lowest form. Each activation energy counts from the lowest state in its own cell, so where the boundary binds the mover it can have a higher one than the crystal and still carry more. An activation energy adds the cost of forming that defect from the lowest state of N in the same cell, with the host's atoms taken from or given to the perfect crystal. N was made to travel only as an interstitial.", "known_errors": "In random cases without a gap, a second search, twice as hard and on another potential, changed the easiest direction's value by 0.03 eV on average (2% of the mean value), and by over 0.1 eV in 4 of 32, and the other direction's by 0.02 eV on average (1% of the mean value), and by over 0.1 eV in 3 of 32. In tests, mostly of metals' grain boundaries, a new search in a cell of about twice the area changed the easiest direction's value by 0.15 eV on average (8% of the mean value), and by over 0.1 eV in 7 of 12, and the other direction's by 0.13 eV on average (6% of the mean value), and by over 0.1 eV in 3 of 11. One ordered boundary or interface at 0 K isn't a real one, which is more disordered and has many routes.", "lab_check": "This sort missed its lab check, of activation energies in metals. Differences between guests in one metal were off by 0.41 eV, or 148% of their measured size. Differences between metals' self-diffusion were off by 0.50 eV, or 54% of their measured size. Most guests' measurements are of the triple product, which includes segregation, and were compared with the route's top over the guest in the perfect crystal. The median of three of our higher-energy boundaries stood for a polycrystal. Each was taken in its easiest direction, though a real polycrystal needs the harder ones too.", "clean_boundary": {"method": "r²SCAN", "crystal": "bcc", "sigma": 9, "disorientation_deg": 38.94, "energy_J_m2": 2.258, "excess_volume_A": 0.25, "work_of_separation_J_m2": 4.32, "roomiest_hole_radius_A": 2.11, "roomiest_hole_radius_in_the_bulk_A": 1.76, "repeat_in_coincidence_cells": 1, "found_by": "A search of 2,427 trials on interatomic potentials, ranked by the learned PET-MAD, varied the grains' slide, the boundary's number of atoms and its repeat, at the crystal's composition. r²SCAN relaxed the lowest candidates, and this is the lowest of those that ended soundly, or the simplest that ties with it. Another form lies within 3% of its energy."}, "in_the_perfect_crystal": [{"defect": "N on a site", "searched": {"PET-MAD": {"starts": 5, "forms": 1}, "r²SCAN": {"forms": 1}}, "forms": [{"form": "A", "N": {"neighbours_A": {"Mo": [2.03, 2.12, 2.12, 2.12, 2.12]}, "next_atom_beyond_those_A": 3.45, "Voronoi_volume_A3": 12.8, "from_the_nearest_Mo_site_A": 1.37, "Bader_charge_e": -1.41}, "over_the_lowest_form_eV": {"r²SCAN": 0.0}}], "lowest_form_over_the_lowest_state_of_N_here_eV": {"r²SCAN": 1.05, "PBEsol": 0.96, "RPBE": 0.87}}, {"defect": "N as an interstitial", "searched": {"PET-MAD": {"starts": 18, "forms": 1, "paths": 10}, "r²SCAN": {"forms": 1, "paths": 1}}, "forms": [{"form": "A", "N": {"neighbours_A": {"Mo": [1.93, 1.93, 2.19, 2.19, 2.19, 2.19]}, "next_atom_beyond_those_A": 3.54, "Voronoi_volume_A3": 9.2, "Bader_charge_e": -1.54}, "over_the_lowest_form_eV": {"r²SCAN": 0.0}}], "lowest_form_over_the_lowest_state_of_N_here_eV": {"r²SCAN": 0.0, "PBEsol": 0.0, "RPBE": 0.0}, "main_hops": [{"hop": 1, "between_forms": ["A", "A"], "atoms_that_move_A": [["N", 1.57]], "N_at_the_top": {"neighbours_A": {"Mo": [1.95, 1.95, 1.95, 1.95]}, "next_atom_beyond_those_A": 2.87, "Voronoi_volume_A3": 10.0, "Bader_charge_e": -1.44}, "top_over_its_two_ends_eV": {"r²SCAN": [0.79, 0.79]}, "top_over_the_lowest_form_eV": {"r²SCAN": 0.79}}], "lowest_route_in_any_direction": {"hops_in_a_repeat": 2, "repeat_A": 3.15, "highest_hop": 1, "migration_barrier_eV": {"r²SCAN": 0.79, "PBEsol": 0.79, "RPBE": 0.68}}}], "at_the_boundary": [{"defect": "N on a site", "searched": {"PET-MAD": {"starts": 33, "forms": 15}, "r²SCAN": {"forms": 1}}, "forms": [{"form": "A", "N": {"height_A": 0.55, "neighbours_A": {"Mo": [2.03, 2.08, 2.08, 2.14, 2.14]}, "next_atom_beyond_those_A": 3.47, "Voronoi_volume_A3": 11.8, "from_the_nearest_Mo_site_A": 1.34, "Bader_charge_e": -1.45}, "over_the_lowest_form_eV": {"r²SCAN": 0.0}}], "lowest_form_over_the_lowest_state_of_N_here_eV": {"r²SCAN": 0.44, "PBEsol": 0.47, "RPBE": 0.43}}, {"defect": "N as an interstitial", "searched": {"PET-MAD": {"starts": 123, "forms": 58, "paths": 1647}, "r²SCAN": {"forms": 30, "paths": 17, "further_tops_looked_at": 71}}, "forms": [{"form": "A", "N": {"height_A": 0.75, "neighbours_A": {"Mo": [2.02, 2.04, 2.06, 2.08, 2.08]}, "next_atom_beyond_those_A": 3.35, "Voronoi_volume_A3": 11.2, "Bader_charge_e": -1.44}, "over_the_lowest_form_eV": {"r²SCAN": 0.0}}, {"form": "B", "N": {"height_A": 0.75, "neighbours_A": {"Mo": [2.02, 2.04, 2.06, 2.08, 2.08]}, "next_atom_beyond_those_A": 3.35, "Voronoi_volume_A3": 11.2, "Bader_charge_e": -1.44}, "over_the_lowest_form_eV": {"r²SCAN": 0.0}}, {"form": "C", "N": {"height_A": 0.56, "neighbours_A": {"Mo": [2.09, 2.09, 2.11, 2.11, 2.12, 2.16]}, "next_atom_beyond_those_A": 3.42, "Voronoi_volume_A3": 9.9, "Bader_charge_e": -1.53}, "over_the_lowest_form_eV": {"r²SCAN": 0.11}}, {"form": "D", "N": {"height_A": 0.93, "neighbours_A": {"Mo": [2.1, 2.12, 2.15, 2.16, 2.18, 2.21]}, "next_atom_beyond_those_A": 3.16, "Voronoi_volume_A3": 10.5, "Bader_charge_e": -1.51}, "over_the_lowest_form_eV": {"r²SCAN": 0.29}}, {"form": "E", "N": {"height_A": 0.52, "neighbours_A": {"Mo": [1.96, 1.98, 1.99, 2.09, 2.09]}, "next_atom_beyond_those_A": 3.33, "Voronoi_volume_A3": 10.3, "Bader_charge_e": -1.44}, "over_the_lowest_form_eV": {"r²SCAN": 0.77}}, {"form": "F", "N": {"height_A": 0.77, "neighbours_A": {"Mo": [1.97, 2.0, 2.03, 2.04, 2.07]}, "next_atom_beyond_those_A": 3.23, "Voronoi_volume_A3": 10.5, "Bader_charge_e": -1.48}, "over_the_lowest_form_eV": {"r²SCAN": 0.86}}, {"form": "G", "N": {"height_A": 1.54, "neighbours_A": {"Mo": [2.01, 2.02, 2.17, 2.17, 2.27, 2.28]}, "next_atom_beyond_those_A": 3.13, "Voronoi_volume_A3": 10.1, "Bader_charge_e": -1.52}, "over_the_lowest_form_eV": {"r²SCAN": 1.07}}], "lowest_form_over_the_lowest_state_of_N_here_eV": {"r²SCAN": 0.0, "PBEsol": 0.0, "RPBE": 0.0}, "main_hops": [{"hop": 1, "between_forms": ["B", "D"], "atoms_that_move_A": [["N", 1.69]], "N_at_the_top": {"height_A": 0.85, "neighbours_A": {"Mo": [1.99, 1.99, 2.04]}, "next_atom_beyond_those_A": 2.56, "Voronoi_volume_A3": 11.7, "Bader_charge_e": -1.35}, "top_over_its_two_ends_eV": {"r²SCAN": [1.18, 0.9]}, "top_over_the_lowest_form_eV": {"r²SCAN": 1.18}}, {"hop": 2, "between_forms": ["G", "D"], "atoms_that_move_A": [["N", 2.55]], "N_at_the_top": {"height_A": 0.63, "neighbours_A": {"Mo": [1.96, 2.02, 2.07, 2.07]}, "next_atom_beyond_those_A": 2.55, "Voronoi_volume_A3": 11.2, "Bader_charge_e": -1.45}, "top_over_its_two_ends_eV": {"r²SCAN": [0.17, 0.95]}, "top_over_the_lowest_form_eV": {"r²SCAN": 1.24}}, {"hop": 3, "between_forms": ["F", "D"], "atoms_that_move_A": [["N", 1.75]], "N_at_the_top": {"height_A": 0.63, "neighbours_A": {"Mo": [1.95, 2.02, 2.07, 2.07]}, "next_atom_beyond_those_A": 2.55, "Voronoi_volume_A3": 11.2, "Bader_charge_e": -1.44}, "top_over_its_two_ends_eV": {"r²SCAN": [0.38, 0.95]}, "top_over_the_lowest_form_eV": {"r²SCAN": 1.24}}, {"hop": 4, "between_forms": ["C", "E"], "atoms_that_move_A": [["N", 1.73]], "N_at_the_top": {"height_A": 0.56, "neighbours_A": {"Mo": [1.91, 1.92, 2.15]}, "next_atom_beyond_those_A": 2.49, "Voronoi_volume_A3": 10.7, "Bader_charge_e": -1.38}, "top_over_its_two_ends_eV": {"r²SCAN": [1.45, 0.79]}, "top_over_the_lowest_form_eV": {"r²SCAN": 1.56}}, {"hop": 5, "between_forms": ["F", "E"], "atoms_that_move_A": [["N", 1.9]], "N_at_the_top": {"height_A": 0.2, "neighbours_A": {"Mo": [1.91, 1.91]}, "next_atom_beyond_those_A": 2.18, "Voronoi_volume_A3": 10.6, "Bader_charge_e": -1.47}, "top_over_its_two_ends_eV": {"r²SCAN": [1.26, 1.35]}, "top_over_the_lowest_form_eV": {"r²SCAN": 2.12}}], "lowest_route_along_[1-10]": {"hops_in_a_repeat": 4, "repeat_A": {"[1-10]": 4.46, "[11-4]": 0.0}, "highest_hop": 2, "migration_barrier_eV": {"r²SCAN": 1.24, "PBEsol": 1.29, "RPBE": 1.14}}, "lowest_route_along_[11-4]": {"hops_in_a_repeat": 5, "repeat_A": {"[1-10]": 2.23, "[11-4]": 6.68}, "highest_hop": 5, "migration_barrier_eV": {"r²SCAN": 2.12, "PBEsol": 2.22, "RPBE": 2.02}}}], "result": {"in the perfect crystal": {"carried_in_r²SCAN_by": "N as an interstitial", "activation_energy_eV": {"r²SCAN": 0.79, "PBEsol": 0.79, "RPBE": 0.68}}, "along [1-10]": {"carried_in_r²SCAN_by": "N as an interstitial", "activation_energy_eV": {"r²SCAN": 1.24, "PBEsol": 1.29, "RPBE": 1.14}}, "along [11-4]": {"carried_in_r²SCAN_by": "N as an interstitial", "activation_energy_eV": {"r²SCAN": 2.12, "PBEsol": 2.22, "RPBE": 2.02}}, "segregation_energy_eV_negative_if_bound": {"r²SCAN": -2.38, "PBEsol": -2.35, "RPBE": -2.21}, "easiest_top_over_the_lowest_state_in_the_perfect_crystal_eV": {"r²SCAN": -1.14, "PBEsol": -1.06, "RPBE": -1.07}, "easiest_direction_less_the_perfect_crystal_eV": {"r²SCAN": 0.45, "PBEsol": 0.5, "RPBE": 0.46}, "agreement": "The methods agree on the sign. In r²SCAN, PBEsol and RPBE the activation energy is higher along the boundary. They span 0.05 eV, or 10% of the largest.", "with_the_segregation_energy_counted": {"about": "That difference plus the segregation energy is the change in the activation energy of the flux of N, while it's dilute and in equilibrium with the perfect crystal. A strongly bound one soon fills its sites, and then gains less.", "easiest_direction_less_the_perfect_crystal_eV": {"r²SCAN": -1.93, "PBEsol": -1.85, "RPBE": -1.75}, "agreement": "The methods agree on the sign. In r²SCAN, PBEsol and RPBE that flux has a lower activation energy along the boundary. They span 0.18 eV, or 9% of the largest."}, "log10_rates": {"about": "The common logarithm of (kT/h) exp(−E/kT), per second, with that activation energy as E. The prefactor is assumed, and entropies and correlation are left out, so it may be off by a few powers of ten.", "at_100_C": {"easiest direction": {"r²SCAN": -3.9, "PBEsol": -4.5, "RPBE": -2.5, "spread": 2.0}, "perfect crystal": {"r²SCAN": 2.2, "PBEsol": 2.2, "RPBE": 3.7, "spread": 1.5}}, "at_400_C": {"easiest direction": {"r²SCAN": 3.9, "PBEsol": 3.5, "RPBE": 4.6, "spread": 1.1}, "perfect crystal": {"r²SCAN": 7.2, "PBEsol": 7.2, "RPBE": 8.1, "spread": 0.9}}}}, "structures": {"of": "N as an interstitial, at the boundary, relaxed in r²SCAN", "cell_A": [[6.6838, 6.6838, 0.0], [-6.6838, 6.6838, 0.0], [0.0, 0.0, 25.7116]], "boundary_at_z_A": 12.86, "symbols": "Mo Mo Mo Mo Mo Mo Mo Mo Mo Mo Mo Mo Mo Mo Mo Mo Mo Mo Mo Mo Mo Mo Mo Mo Mo Mo Mo Mo Mo Mo Mo Mo Mo Mo Mo Mo Mo Mo Mo Mo Mo Mo Mo Mo Mo Mo Mo Mo Mo Mo Mo Mo Mo Mo Mo Mo Mo Mo Mo Mo Mo Mo Mo Mo Mo Mo Mo Mo Mo Mo Mo Mo Mo Mo Mo Mo Mo Mo Mo Mo Mo Mo Mo Mo Mo Mo Mo Mo Mo Mo Mo Mo Mo Mo Mo Mo Mo Mo Mo Mo Mo Mo Mo Mo Mo Mo Mo Mo Mo Mo Mo Mo Mo Mo Mo Mo Mo Mo Mo Mo Mo Mo Mo Mo Mo Mo Mo Mo Mo Mo Mo Mo Mo Mo Mo Mo Mo Mo Mo Mo Mo Mo Mo Mo N", "lowest_form_A": [[-0.0, 12.56, 0.52], [2.23, 11.04, 0.55], [-0.0, 9.53, 0.97], [2.23, 8.12, 1.78], [-0.0, 11.94, 23.91], [-0.0, 6.87, 24.62], [2.23, 8.35, 24.92], [2.23, 5.87, 0.52], [4.46, 4.36, 0.55], [2.23, 2.85, 0.97], [4.46, 1.44, 1.78], [2.23, 5.26, 23.91], [2.23, 0.19, 24.62], [4.46, 1.66, 24.92], [4.46, 12.56, 0.52], [6.68, 11.04, 0.55], [4.46, 9.53, 0.97], [6.68, 8.12, 1.78], [4.46, 11.94, 23.91], [4.46, 6.87, 24.62], [6.68, 8.35, 24.92], [2.23, 13.3, 2.27], [-0.0, 11.73, 2.84], [2.23, 10.28, 3.25], [0.0, 8.8, 3.8], [2.23, 7.33, 4.36], [2.23, 12.51, 4.87], [0.0, 11.02, 5.38], [2.23, 9.54, 5.91], [0.0, 8.05, 6.43], [0.0, 13.24, 6.96], [2.22, 11.76, 7.5], [-0.0, 10.26, 8.0], [2.23, 8.79, 8.52], [0.0, 7.28, 9.06], [0.0, 12.5, 9.58], [2.2, 11.03, 10.18], [0.02, 9.47, 10.59], [2.2, 8.13, 11.04], [2.2, 13.13, 11.81], [-0.15, 11.58, 12.1], [2.25, 7.49, 13.37], [0.01, 8.98, 13.42], [2.23, 10.54, 13.82], [0.04, 11.95, 14.67], [-0.01, 6.76, 15.15], [2.23, 8.32, 15.7], [0.01, 9.76, 16.12], [2.23, 11.25, 16.68], [0.0, 12.72, 17.24], [0.0, 7.54, 17.75], [2.23, 9.03, 18.26], [0.0, 10.51, 18.79], [2.23, 12.0, 19.31], [2.23, 6.8, 19.84], [-0.0, 8.29, 20.36], [2.23, 9.78, 20.88], [0.0, 11.26, 21.4], [2.23, 12.76, 21.94], [2.23, 7.55, 22.45], [0.0, 9.03, 23.02], [2.23, 10.51, 23.5], [4.46, 6.61, 2.27], [2.23, 5.05, 2.84], [4.46, 3.6, 3.24], [2.23, 2.12, 3.8], [4.46, 0.65, 4.36], [4.46, 5.83, 4.87], [2.23, 4.33, 5.38], [4.46, 2.85, 5.91], [2.23, 1.36, 6.43], [2.23, 6.56, 6.96], [4.46, 5.08, 7.47], [2.23, 3.58, 8.0], [4.46, 2.09, 8.51], [2.23, 0.59, 9.06], [2.23, 5.82, 9.58], [4.46, 4.3, 10.1], [2.2, 2.79, 10.59], [4.46, 1.39, 11.02], [4.46, 6.74, 11.73], [2.38, 4.9, 12.1], [4.46, 0.81, 13.37], [2.22, 2.29, 13.42], [4.45, 3.85, 13.93], [2.19, 5.26, 14.67], [2.23, 0.08, 15.15], [4.46, 1.62, 15.72], [2.22, 3.08, 16.12], [4.46, 4.57, 16.68], [2.22, 6.04, 17.24], [2.22, 0.85, 17.75], [4.45, 2.35, 18.26], [2.23, 3.83, 18.79], [4.45, 5.31, 19.31], [4.46, 0.12, 19.84], [2.23, 1.6, 20.37], [4.45, 3.1, 20.88], [2.23, 4.57, 21.4], [4.46, 6.07, 21.94], [4.46, 0.86, 22.45], [2.23, 2.34, 23.02], [4.46, 3.83, 23.5], [6.68, 13.3, 2.27], [4.46, 11.73, 2.84], [6.68, 10.28, 3.25], [4.46, 8.8, 3.8], [6.68, 7.33, 4.36], [6.68, 12.51, 4.87], [4.46, 11.02, 5.38], [6.68, 9.54, 5.91], [4.46, 8.06, 6.43], [4.46, 13.24, 6.97], [6.69, 11.76, 7.5], [4.46, 10.28, 8.02], [6.68, 8.79, 8.52], [4.46, 7.3, 9.05], [4.46, 12.51, 9.6], [6.71, 11.03, 10.18], [4.46, 9.58, 10.61], [6.71, 8.13, 11.04], [6.72, 13.13, 11.81], [4.46, 11.71, 12.09], [6.66, 7.49, 13.37], [4.46, 9.04, 13.44], [6.68, 10.54, 13.82], [4.45, 11.93, 14.66], [4.46, 6.77, 15.16], [6.68, 8.32, 15.7], [4.46, 9.78, 16.12], [6.68, 11.25, 16.68], [4.46, 12.72, 17.24], [4.45, 7.53, 17.74], [6.68, 9.03, 18.26], [4.46, 10.51, 18.79], [6.68, 12.0, 19.31], [6.68, 6.8, 19.84], [4.46, 8.29, 20.37], [6.68, 9.78, 20.88], [4.46, 11.25, 21.4], [6.68, 12.75, 21.94], [6.68, 7.55, 22.45], [4.46, 9.03, 23.02], [6.68, 10.51, 23.5], [4.46, 4.76, 12.1]], "top_of_the_easiest_route_A": [[0.0, 12.56, 0.52], [2.23, 11.04, 0.55], [0.0, 9.53, 0.97], [2.23, 8.12, 1.78], [0.0, 11.94, 23.91], [0.0, 6.87, 24.62], [2.23, 8.35, 24.92], [2.23, 5.87, 0.52], [4.46, 4.36, 0.55], [2.23, 2.85, 0.97], [4.46, 1.44, 1.78], [2.23, 5.26, 23.91], [2.23, 0.19, 24.62], [4.46, 1.66, 24.92], [4.46, 12.56, 0.52], [6.68, 11.04, 0.55], [4.46, 9.53, 0.97], [6.68, 8.12, 1.78], [4.46, 11.94, 23.91], [4.46, 6.87, 24.62], [6.68, 8.35, 24.92], [2.22, 13.29, 2.27], [-0.01, 11.73, 2.83], [2.21, 10.28, 3.24], [-0.01, 8.8, 3.8], [2.2, 7.33, 4.36], [2.21, 12.51, 4.87], [-0.03, 11.02, 5.38], [2.2, 9.53, 5.9], [-0.03, 8.05, 6.43], [-0.03, 13.24, 6.96], [2.2, 11.76, 7.49], [-0.03, 10.26, 8.0], [2.18, 8.78, 8.52], [-0.04, 7.29, 9.06], [-0.04, 12.48, 9.57], [2.19, 11.03, 10.16], [-0.03, 9.54, 10.64], [2.18, 8.1, 11.03], [2.22, 13.17, 11.79], [-0.03, 11.74, 12.08], [2.22, 7.51, 13.38], [0.03, 9.02, 13.42], [2.26, 10.54, 13.82], [0.06, 11.96, 14.66], [0.04, 6.75, 15.15], [2.26, 8.32, 15.71], [0.05, 9.77, 16.13], [2.27, 11.25, 16.69], [0.03, 12.72, 17.24], [0.04, 7.54, 17.76], [2.26, 9.04, 18.26], [0.03, 10.52, 18.79], [2.26, 12.0, 19.31], [2.25, 6.81, 19.85], [0.03, 8.29, 20.37], [2.25, 9.78, 20.88], [0.02, 11.26, 21.4], [2.24, 12.76, 21.95], [2.24, 7.55, 22.46], [0.01, 9.03, 23.02], [2.23, 10.51, 23.5], [4.45, 6.61, 2.27], [2.21, 5.04, 2.83], [4.44, 3.6, 3.24], [2.21, 2.11, 3.8], [4.44, 0.64, 4.36], [4.43, 5.82, 4.86], [2.2, 4.33, 5.38], [4.43, 2.85, 5.9], [2.2, 1.36, 6.42], [2.19, 6.55, 6.95], [4.42, 5.07, 7.48], [2.2, 3.58, 7.98], [4.42, 2.11, 8.52], [2.18, 0.61, 9.06], [2.19, 5.79, 9.58], [4.43, 4.33, 10.13], [2.18, 2.81, 10.6], [4.44, 1.43, 11.04], [4.4, 6.46, 11.78], [2.22, 5.02, 12.08], [4.51, 0.81, 13.39], [2.42, 2.36, 13.61], [4.56, 3.88, 13.88], [2.29, 5.26, 14.67], [2.26, 0.09, 15.16], [4.53, 1.63, 15.74], [2.28, 3.1, 16.17], [4.51, 4.57, 16.68], [2.26, 6.04, 17.24], [2.26, 0.86, 17.76], [4.5, 2.35, 18.27], [2.26, 3.83, 18.8], [4.48, 5.32, 19.31], [4.48, 0.12, 19.85], [2.25, 1.6, 20.37], [4.48, 3.1, 20.89], [2.25, 4.57, 21.4], [4.47, 6.07, 21.95], [4.47, 0.87, 22.46], [2.24, 2.35, 23.02], [4.46, 3.83, 23.5], [6.68, 13.29, 2.27], [4.44, 11.73, 2.83], [6.67, 10.28, 3.24], [4.44, 8.8, 3.79], [6.66, 7.33, 4.36], [6.66, 12.51, 4.86], [4.43, 11.02, 5.38], [6.66, 9.54, 5.9], [4.42, 8.05, 6.42], [4.42, 13.24, 6.97], [6.65, 11.76, 7.49], [4.41, 10.27, 7.99], [6.64, 8.8, 8.47], [4.37, 7.27, 9.02], [4.42, 12.5, 9.59], [6.63, 11.02, 10.1], [4.37, 9.53, 10.6], [6.49, 8.03, 10.9], [6.68, 13.16, 11.74], [4.44, 11.69, 12.08], [6.68, 7.55, 13.37], [4.43, 9.01, 13.4], [6.72, 10.53, 13.93], [4.49, 11.94, 14.66], [4.5, 6.78, 15.14], [6.72, 8.32, 15.72], [4.48, 9.77, 16.12], [6.72, 11.25, 16.68], [4.49, 12.72, 17.24], [4.49, 7.54, 17.75], [6.71, 9.04, 18.27], [4.49, 10.52, 18.79], [6.71, 12.0, 19.31], [6.71, 6.81, 19.85], [4.48, 8.29, 20.37], [6.7, 9.78, 20.88], [4.47, 11.26, 21.4], [6.7, 12.76, 21.95], [6.7, 7.55, 22.45], [4.46, 9.03, 23.02], [6.69, 10.51, 23.5], [1.04, 2.24, 12.22]]}, "run_times": ["search for forms and paths on the learned potential PET-MAD, 29 runs (128 to 145 atoms): 2 to 2,243 s each on 8 vCPUs (AMD EPYC, AMD EPYC 9755, Intel Xeon).", "search for forms and paths on the learned potential PET-MAD, 2 runs (145 atoms): 55 to 5,772 s each on 16 vCPUs (AMD EPYC, AMD EPYC 9755).", "r²SCAN relaxations of forms, paths and saddles in the DFT code, 50 runs (144 to 145 atoms): 195 to 2,858 s each on 16 vCPUs (AMD EPYC, Intel Xeon).", "r²SCAN single point, with a search for lower electronic states, in the DFT code, 17 runs (128 to 145 atoms): 36 to 55 s each on one H100.", "PBEsol stresses of the perfect crystal, for its lattice, in the DFT code (1 atoms): 5 s on 16 vCPUs (AMD EPYC).", "PBEsol single point, with a search for lower electronic states, in the DFT code, 10 runs (128 to 145 atoms): 28 to 46 s each on one H100.", "RPBE stresses of the perfect crystal, for its lattice, in the DFT code (1 atoms): 4 s on 16 vCPUs (AMD EPYC).", "RPBE single point, with a search for lower electronic states, in the DFT code, 10 runs (128 to 145 atoms): 18 to 31 s each on one H100.", "r²SCAN relaxations of forms, paths and saddles in the DFT code, 32 runs (145 atoms): 15 to 207 s each on one H100.", "force constants on the learned potential PET-MAD, from which DFT's optimiser starts, 14 runs (145 atoms): 41 to 62 s each on 8 vCPUs (AMD EPYC, AMD EPYC 9755, Intel Xeon).", "r²SCAN relaxations of forms, paths and saddles in the DFT code, 3 runs (128 to 129 atoms): 866 to 1,011 s each on 8 vCPUs (Intel Xeon).", "r²SCAN single point, with a search for lower electronic states, in the DFT code (128 atoms): 387 s on 16 vCPUs (AMD EPYC).", "PBEsol single point, with a search for lower electronic states, in the DFT code (128 atoms): 217 s on 16 vCPUs (AMD EPYC).", "RPBE single point, with a search for lower electronic states, in the DFT code (128 atoms): 160 s on 16 vCPUs (AMD EPYC)."]}